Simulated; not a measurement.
{"formula": "Ag2Se2O7", "space_group": "P-1", "property": "effective masses", "method": {"name": "r²SCAN without spin–orbit coupling or phonons, as the bare bands' conductivity masses, averaged over each edge's carriers at 300 K", "program": "The DFT code and BoltzTraP2 26.3.1"}, "notes": ["A carrier's mass is the harmonic mean over directions.", "The distance to the next band is the least at one k-point, among the states within 0.1 eV of the edge.", "Coordinates of k are in the reciprocal axes of the conventional cell.", "The remaining notes are on the crystal's structure and ground state.", "r²SCAN puts Cu's and Ag's filled d levels too high, so such a compound's gap is typically 0.8 to 1.5 eV too narrow, and can close."], "caution": "Some of these results are doubtful; see the notes after them.", "structure": {"cell": {"a": 7.058, "b": 6.978, "c": 7.092, "alpha": 65.54, "beta": 84.67, "gamma": 81.64}, "sites": [["Ag", "2i", 0.0898, 0.2611, 0.2444], ["Ag", "2i", 0.3789, 0.7146, 0.4148], ["Se", "2i", 0.1171, 0.2339, 0.728], ["Se", "2i", 0.3979, 0.7986, 0.8715], ["O", "2i", 0.035, 0.865, 0.3568], ["O", "2i", 0.0243, 0.3586, 0.8702], ["O", "2i", 0.2623, 0.7374, 0.7361], ["O", "2i", 0.2567, 0.0175, 0.9171], ["O", "2i", 0.2653, 0.3589, 0.5403], ["O", "2i", 0.4116, 0.1007, 0.2593], ["O", "2i", 0.4295, 0.6369, 0.111]], "relaxed_in": "r²SCAN", "starting_structure": "a guess, made by putting other elements into another crystal's structure, and relaxing or resizing it with learned potentials"}, "values": {"electron_mass_mₑ": 0.43, "electron_masses_by_direction_mₑ": {"at 19° from c": 0.42, "at 19° from [1−11]": 0.43, "at 23° from [11−1]": 0.45}, "electron_density_of_states_mass_mₑ": 0.43, "effective_density_of_conduction_states_at_300_K_per_cm3": 7e+18, "conduction_bottom_at": "Γ", "distance_to_the_next_conduction_band_eV": 1.81, "hole_mass_mₑ": 6.7, "hole_masses_by_direction_mₑ": {"at 24° from [10−1]": 4.4, "at 4° from [111]": 5.8, "at 20° from [1−10]": 23}, "hole_density_of_states_mass_mₑ": 8.2, "effective_density_of_valence_states_at_300_K_per_cm3": 5.9e+20, "valence_top_at": "zone-boundary point k = (0, 0, 0.5)", "distance_to_the_next_valence_band_eV": 0.04}, "ground_state": {"method": "r²SCAN", "program": "dft", "energy_above_hull_meV_per_atom": 20, "magnetic_order": "none"}, "notes_on_the_results": {"notes": ["The gap of these bands, 1.27 eV, is well under HSE06's with spin–orbit coupling, 2.55, so their edges may be other states than the real ones, or have other shapes.", "The remaining notes are on the crystal's structure and ground state.", "Learned potentials relaxed some other structures of this formula and put them higher, and DFT didn't calculate them, so one may still be lower."], "on_the_method": {"known_error": "We have no test on bands as narrow as its holes', whose masses depend strongly on the functional, and whose real carriers often hop as small polarons."}}, "run_times": {"this_property": ["r²SCAN single point with band energies, 5 runs (22 atoms, 36 k-points): from 15 s (bands at 92 k-points) to 27 s (bands at 320 k-points) on 16 vCPUs (AMD EPYC), summing to 1.9 min.", "r²SCAN single point with band energies (22 atoms, 36 k-points, bands at 1 k-point): 15 s on 4 vCPUs (AMD EPYC).", "BoltzTraP2, band interpolation and Boltzmann transport (22 atoms, 7 bands, 615 irreducible k-points): 9 s on 4 vCPUs (Intel Xeon).", "Together these used 32 vCPU-minutes."]}}